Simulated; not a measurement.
{"material": "Im-3m Ta(110) on P2/c MgWO₄(010)", "family": "metals on semiconductors and insulators", "design": {"substrate": "MgWO4", "film": "Ta", "fit": 1}, "method": "One abrupt interface between two stoichiometric slabs in vacuum, at 0 K, with the film strained to the substrate. Indices are on the axes of each space group's standard setting. Each crystal was relaxed beforehand in r²SCAN+rVV10 in VASP. The learned potential PET-MAD ranked its faces and endings, and with D3 chose the arrangement, and but for magnetic metals and some other magnets set the film's thinning and inner displacements and each slab's far face, which DFT holds as they are. r²SCAN+rVV10 in our DFT code (PAW, 480 eV, dipole correction) relaxed up to 6 Å on each side of the interface, and the same atoms of each slab alone, for up to three pairs of endings. The values are those of the pair with the highest work of separation less the cost of its two cuts, which is the potential's less what the bare slabs gain in DFT. Band edges are those of the unstrained bulk crystals in HSE06, plus any spin–orbit shift from r²SCAN in VASP, lined up by the atoms' potentials in each slab's middle, and followed to the interface along any field there.", "check_against_measurements": {"summary": "The barriers were compared with published measurements on 249 pairs, whatever face was measured and with a pair's two barriers related by its measured gap, and were 0.45 eV off for electrons and 0.53 for holes (root mean square), with the largest misses on wide gaps. Their differences between two substrates under one metal beat predicting none, though for electrons only narrowly without the gaps of over 5 eV, but those between two metals on one substrate didn't: they were 0.44 eV off against 0.38, though 70% of those measured at 0.2 eV or more had the right sign. The works were compared with those of 62 pairs, mostly from liquid drops on ceramics or glass and then raised by 28% (the median by which the solid metals' calculated surface energies exceed their liquids' measured surface tensions), and were 0.76 J/m² too high on average, most of all on nitrides, SiC and diamond, and their differences were worse than predicting none (1.04 against 0.54 J/m²). The dipole is unchecked. Where two metals' barriers were calculated to differ by 0.65 eV or more, the measured difference was typically a third of that, so a ranking of metals is the calculation's, and may not hold in real contacts. The 25 electron barriers that were calculated at 0.6 eV or less, with 1.5 eV or more for holes, were 0.5 eV too low on average. About a fifth of the library was added after this comparison: most of its magnets, ordered alloys and semimetals, every crystal of over 24 atoms, and those with Pr, Nd or a noble gas. Eleven electron barriers with those metals, seven of them Cr's, were then 0.77 eV off, or 0.43 without Cr on BN, which was 2.2 eV too low. Three more were stopped unfinished.", "properties": {"electron barrier": {"bar": "missed, with an error in a change of substrate of 0.63 eV, against a bar of 0.40 and 1.31 for predicting no change", "least_change_taken_as_resolved": "0.65 eV"}, "hole barrier": {"bar": "missed, with an error in a change of substrate of 0.80 eV, against a bar of 0.40 and 1.71 for predicting no change", "least_change_taken_as_resolved": "0.8 eV"}}, "failed": {"a barrier's change between two metals on one substrate": "an error of 0.44 eV, against a bar of 0.40 and 0.38 for predicting no change", "work of separation": "an error in a change of 1.04 J/m², against a bar of 0.45 and 0.54 for predicting no change"}}, "known_limit": "Against measurements of liquid metals on crystals with a gap, this method's works of separation did worse than predicting no change. They are those of ideal, clean faces, and can be many times the measured ones, above all on diamond, SiC and nitrides.", "warnings": ["Nothing tests how far the two crystals would react in time, or whether this interface could be grown. Other faces, endings or oxygen contents can give very different values."], "substrate": {"formula": "MgWO4", "space_group": "P2/c", "lattice_lengths_A": [4.658, 5.651, 4.908], "face": "(010)", "cells_in_the_ending": 1, "outer_planes_before_relaxing": "MgO₂, W at 1.1 Å, O₂ at 1.5 Å, O₂ at 2.7 Å", "on_the_relaxed_bare_face": "each element's outermost atom lies at a depth of 0.0 Å for O, 0.5 Å for Mg and 1.1 Å for W", "hse06_gap_eV": 4.81, "r2scan_rvv10_gap_without_spin_orbit_coupling_eV": 3.78, "spin_orbit_coupling_included": true, "bare_ionisation_energy_eV": 7.97, "bare_electron_affinity_eV": 3.15}, "film": {"formula": "Ta", "space_group": "Im-3m", "lattice_lengths_A": [3.294, 3.294, 3.294], "face": "(110)", "cells_in_the_ending": 1, "outer_planes_before_relaxing": "Ta, Ta at 2.3 Å", "note": "The lattice lengths are the unstrained crystal's, and the bare levels the strained film's.", "bare_work_function_eV": 4.97}, "fit": "6 cells of Ta(110) on 2 of MgWO₄(010), with [1-10] along [100], in 45.7 Å² and 126 atoms; the film is strained by +0.2% and −0.9% in the plane and +0.5% along its normal", "values": {"electron_barrier_eV": 0.47, "hole_barrier_eV": 4.34, "work_of_separation_J_per_m2": 1.68, "shortest_distance_across_A": 2.15, "interface_dipole_eV": 1.35}, "standard_errors": {}, "definitions": {"electron_barrier_eV": "The substrate's conduction edge less the Fermi level.", "hole_barrier_eV": "The Fermi level less the substrate's valence edge.", "work_of_separation_J_per_m2": "The energy to part the interface into two relaxed slabs, with the film still strained.", "shortest_distance_across_A": "The shortest distance between an atom of the substrate and one of the film.", "interface_dipole_eV": "How far joining raises the film's levels against the substrate's, from where a common vacuum level puts them."}, "search": ["the learned potential PET-MAD, with D3's dispersion, relaxed 32 placings, and has a work of separation of 1.86 J/m² for this one", "MgWO₄ ends, before relaxing and in one cell of its face, in MgO₂, W at 1.1 Å, O₂ at 1.5 Å, O₂ at 2.7 Å"], "other_endings": [], "bonding": "shortest distance across 2.15 Å (Ta–O, the film's atom first); contacts within 1.17 times their covalent radii and 0.7 Å of both atoms' shortest: Ta–O 17.5 per nm² at 2.15–2.22 Å, Ta–W 2.2 per nm² at 2.69 Å, Ta–Mg 4.4 per nm² at 2.80 Å", "structure": {"cell_A": [[4.658, 0.0, 0.0], [0.075, 9.815, 0.0], [0.0, 0.0, 46.08]], "symbols": "O O Mg W O O O O W Mg O O O O Mg W O O O O W Mg O O O O Mg W O O O O W Mg O O O O Mg W O O O O W Mg O O O O Mg W O O O O W Mg O O O O Mg W O O O O W Mg O O O O Mg W O O O O W Mg O O O O Mg W O O O O W Mg O O Ta Ta Ta Ta Ta Ta Ta Ta Ta Ta Ta Ta Ta Ta Ta Ta Ta Ta Ta Ta Ta Ta Ta Ta Ta Ta Ta Ta Ta Ta", "substrate_atoms": 96, "positions_from_the_learned_potential_A": [[1.24, 4.58, 6.86], [3.47, 2.8, 6.86], [4.66, 1.23, 7.41], [2.35, 3.69, 7.92], [1.31, 2.19, 8.44], [3.35, 0.27, 8.44], [3.37, 2.74, 9.62], [1.34, 4.63, 9.62], [2.34, 1.23, 10.09], [4.69, 3.68, 10.88], [3.53, 0.48, 11.19], [1.15, 1.98, 11.19], [1.16, 4.43, 12.55], [3.55, 2.94, 12.55], [0.01, 1.23, 12.83], [2.36, 3.68, 13.66], [1.33, 2.14, 14.09], [3.35, 0.32, 14.09], [3.36, 2.77, 15.3], [1.35, 4.59, 15.3], [2.34, 1.23, 15.73], [4.69, 3.68, 16.56], [3.53, 0.48, 16.84], [1.14, 1.97, 16.84], [1.16, 4.43, 18.2], [3.55, 2.94, 18.2], [0.01, 1.23, 18.48], [2.36, 3.68, 19.31], [1.33, 2.14, 19.74], [3.35, 0.32, 19.74], [3.36, 2.77, 20.95], [1.35, 4.59, 20.95], [2.34, 1.23, 21.38], [4.69, 3.68, 22.21], [3.53, 0.48, 22.49], [1.14, 1.97, 22.49], [1.17, 4.47, 23.84], [3.56, 2.95, 23.86], [0.02, 1.23, 24.08], [2.37, 3.75, 24.93], [1.31, 2.2, 25.41], [3.4, 0.24, 25.42], [3.41, 2.72, 26.49], [1.4, 4.58, 26.58], [2.39, 1.23, 26.9], [0.11, 3.56, 27.53], [3.44, 0.33, 28.26], [1.22, 1.99, 28.25], [1.27, 9.49, 6.86], [3.5, 7.7, 6.86], [4.7, 6.14, 7.41], [2.39, 8.59, 7.92], [1.35, 7.1, 8.44], [3.39, 5.18, 8.44], [3.41, 7.65, 9.62], [1.37, 9.54, 9.62], [2.38, 6.14, 10.09], [4.72, 8.59, 10.88], [3.56, 5.38, 11.19], [1.18, 6.89, 11.19], [1.2, 9.33, 12.55], [3.59, 7.84, 12.55], [0.05, 6.13, 12.83], [2.39, 8.59, 13.66], [1.37, 7.04, 14.09], [3.38, 5.23, 14.09], [3.4, 7.68, 15.3], [1.39, 9.5, 15.3], [2.38, 6.13, 15.73], [4.72, 8.59, 16.56], [3.57, 5.39, 16.84], [1.18, 6.88, 16.84], [1.2, 9.33, 18.2], [3.59, 7.84, 18.2], [0.05, 6.13, 18.48], [2.39, 8.59, 19.31], [1.37, 7.04, 19.74], [3.38, 5.23, 19.74], [3.4, 7.68, 20.95], [1.39, 9.5, 20.95], [2.38, 6.13, 21.38], [4.72, 8.59, 22.21], [3.57, 5.39, 22.49], [1.18, 6.88, 22.49], [1.2, 9.32, 23.86], [3.58, 7.8, 23.86], [4.7, 6.14, 24.12], [2.38, 8.52, 24.95], [1.3, 7.06, 25.5], [3.44, 5.21, 25.48], [3.35, 7.66, 26.6], [1.39, 9.56, 26.5], [2.38, 6.12, 27.14], [4.69, 8.67, 27.48], [3.58, 5.04, 28.35], [1.16, 7.19, 28.36], [2.38, 9.37, 39.22], [2.31, 1.19, 37.0], [2.37, 9.37, 34.63], [2.31, 1.19, 32.19], [2.5, 9.31, 29.96], [4.65, 1.19, 39.22], [4.65, 2.83, 37.0], [4.64, 1.19, 34.63], [4.66, 2.79, 32.3], [4.64, 1.21, 29.89], [2.33, 2.83, 39.22], [2.34, 4.46, 37.0], [2.32, 2.83, 34.63], [2.34, 4.46, 32.29], [2.22, 2.89, 29.95], [4.67, 4.46, 39.22], [4.68, 6.1, 37.0], [4.67, 4.47, 34.63], [4.68, 6.1, 32.33], [4.63, 4.52, 30.17], [2.36, 6.1, 39.22], [2.36, 7.74, 37.0], [2.35, 6.1, 34.63], [2.36, 7.74, 32.29], [2.36, 6.1, 29.82], [4.7, 7.73, 39.22], [4.7, 9.37, 37.0], [4.69, 7.74, 34.63], [4.69, 9.41, 32.29], [0.08, 7.68, 30.16]], "relaxed_positions_A": [[1.24, 4.58, 6.86], [3.47, 2.8, 6.86], [4.66, 1.23, 7.41], [2.35, 3.69, 7.92], [1.31, 2.19, 8.44], [3.35, 0.27, 8.44], [3.37, 2.74, 9.62], [1.34, 4.63, 9.62], [2.34, 1.23, 10.09], [4.69, 3.68, 10.88], [3.53, 0.48, 11.19], [1.15, 1.98, 11.19], [1.16, 4.43, 12.55], [3.55, 2.94, 12.55], [0.01, 1.23, 12.83], [2.36, 3.68, 13.66], [1.33, 2.14, 14.09], [3.35, 0.32, 14.09], [3.36, 2.77, 15.3], [1.35, 4.59, 15.3], [2.34, 1.23, 15.73], [4.69, 3.68, 16.56], [3.53, 0.48, 16.84], [1.14, 1.97, 16.84], [1.16, 4.43, 18.2], [3.55, 2.94, 18.2], [0.01, 1.23, 18.48], [2.36, 3.68, 19.31], [1.33, 2.14, 19.74], [3.35, 0.32, 19.74], [3.36, 2.77, 20.95], [1.35, 4.59, 20.95], [2.34, 1.23, 21.38], [4.69, 3.68, 22.21], [3.53, 0.48, 22.49], [1.14, 1.97, 22.49], [1.19, 4.47, 23.83], [3.56, 2.95, 23.87], [0.01, 1.22, 24.12], [2.37, 3.75, 24.95], [1.31, 2.21, 25.4], [3.37, 0.23, 25.4], [3.42, 2.7, 26.55], [1.4, 4.58, 26.6], [2.34, 1.22, 26.9], [0.12, 3.55, 27.59], [3.38, 0.45, 28.33], [1.27, 1.95, 28.32], [1.27, 9.49, 6.86], [3.5, 7.7, 6.86], [4.7, 6.14, 7.41], [2.39, 8.59, 7.92], [1.35, 7.1, 8.44], [3.39, 5.18, 8.44], [3.41, 7.65, 9.62], [1.37, 9.54, 9.62], [2.38, 6.14, 10.09], [4.72, 8.59, 10.88], [3.56, 5.38, 11.19], [1.18, 6.89, 11.19], [1.2, 9.33, 12.55], [3.59, 7.84, 12.55], [0.05, 6.13, 12.83], [2.39, 8.59, 13.66], [1.37, 7.04, 14.09], [3.38, 5.23, 14.09], [3.4, 7.68, 15.3], [1.39, 9.5, 15.3], [2.38, 6.13, 15.73], [4.72, 8.59, 16.56], [3.57, 5.39, 16.84], [1.18, 6.88, 16.84], [1.2, 9.33, 18.2], [3.59, 7.84, 18.2], [0.05, 6.13, 18.48], [2.39, 8.59, 19.31], [1.37, 7.04, 19.74], [3.38, 5.23, 19.74], [3.4, 7.68, 20.95], [1.39, 9.5, 20.95], [2.38, 6.13, 21.38], [4.72, 8.59, 22.21], [3.57, 5.39, 22.49], [1.18, 6.88, 22.49], [1.19, 9.31, 23.86], [3.56, 7.79, 23.83], [4.7, 6.13, 24.17], [2.38, 8.51, 24.95], [1.31, 7.05, 25.5], [3.44, 5.21, 25.49], [3.35, 7.68, 26.6], [1.33, 9.56, 26.55], [2.38, 6.13, 27.16], [4.63, 8.69, 27.59], [3.63, 5.17, 28.38], [1.12, 7.07, 28.38], [2.4, 9.38, 39.29], [2.33, 1.2, 37.08], [2.39, 9.38, 34.7], [2.33, 1.21, 32.32], [2.51, 9.33, 30.07], [4.67, 1.2, 39.29], [4.67, 2.84, 37.08], [4.66, 1.21, 34.7], [4.67, 2.81, 32.39], [4.66, 1.22, 29.98], [2.35, 2.84, 39.29], [2.36, 4.48, 37.08], [2.34, 2.84, 34.7], [2.36, 4.5, 32.37], [2.23, 2.9, 30.08], [4.69, 4.47, 39.29], [4.7, 6.11, 37.08], [4.68, 4.48, 34.7], [4.7, 6.12, 32.38], [4.62, 4.48, 30.22], [2.37, 6.11, 39.29], [2.38, 7.75, 37.08], [2.37, 6.11, 34.7], [2.38, 7.73, 32.37], [2.37, 6.11, 29.85], [4.72, 7.75, 39.29], [4.72, 9.38, 37.08], [4.71, 7.75, 34.7], [4.72, 9.42, 32.39], [0.12, 7.74, 30.22]], "largest_force_eV_per_A": 0.034}, "run_times": ["structure search with the learned potential PET-MAD and D3 (126 atoms): 272 s on 16 vCPUs (AMD EPYC).", "r²SCAN+rVV10 potentials and edges of a bulk crystal in our DFT code (12 atoms): 5 s on 16 vCPUs (AMD EPYC).", "HSE06 band edges of a bulk crystal in our DFT code (12 atoms): 13 s on 16 vCPUs (AMD EPYC).", "r²SCAN+rVV10 relaxation of a slab in our DFT code, 3 runs (30 to 126 atoms): 57 to 563 s each on 16 vCPUs (AMD EPYC, Intel Xeon).", "r²SCAN+rVV10 single point of a slab in our DFT code, 3 runs (30 to 126 atoms): 46 to 269 s each on 16 vCPUs (AMD EPYC)."]}